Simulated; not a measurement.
{"reaction": "Ti(CH3)Cl3 + H2O2 → Ti(CH3)(OOH)Cl2 + HCl", "what": "Protolysis in the gas: the OOH of H2O2 takes the place of Cl on Ti, and that leaves with its H.", "about": "One reaction of two uncharged molecules in the gas. The first is a precursor for atomic layer or chemical vapour deposition, a fragment of one or the product of its earlier exchanges, and the other a co-reactant, etchant, by-product or radical that it may meet. Such reactions run where doses overlap, and are only analogues of those on a surface. The reaction was listed by rule, so the same pair may react faster in another way, and its molecules may never have been made. Each is taken as a monomer, though some, such as BH3 and many of Al's, dimerise. Formulas show which atoms are joined, and no multiple bonds.", "method": {"program": "PySCF 2.15.1, in Gaussian basis sets with density fitting. Elements beyond Kr have scalar-relativistic core potentials, and lighter ones no relativity.", "search": "The learned potential OrbMol-v2 searched each molecule's shapes, conformers and spins. It sought the path from random guesses with the bonds half made, and by drawing the free molecules together, and followed each saddle down on both sides. Isomers of one complex are taken to interconvert freely.", "structures": "The lowest few forms of each molecule and the lowest path's saddles were relaxed in ωB97X-D3(BJ), in def2-TZVP with def2-SVP on C and H. So were that path's intermediates, and the reactants' complex and the deepest one where the potential binds them by over 34 kJ/mol, in one whole spin. That functional also gave the harmonic vibrations (by finite differences), the dipoles, the Mayer bond orders and the Hirshfeld charges, whose free atoms are spherical, spin-restricted Hartree–Fock ones.", "energies": "Single points on those structures in def2-TZVPD, with no counterpoise correction. ωB97M-V is the main method, and each molecule has the spin that is lowest in it. Open shells are unrestricted, and so is a singlet saddle, pair's complex or molecule with a partly filled d shell, where ωB97X-D3(BJ) finds that lower. Those states were tested for stability only in that functional, from which the others start. The d⁰ molecules of Cr, Ru and Os were tested too, unless a doubt says otherwise, but are taken as open shells only where all four functionals prefer that by 8 kJ/mol or more, since exact exchange favours it. Other singlet molecules are restricted and untested. r²SCAN has no exact exchange, and usually puts barriers too low. Spin–orbit coupling is left out, but for the levels of free O, OH and halogen atoms, which are from separate first-order PBE0 runs in our DFT code.", "CCSD(T)": "On restricted Hartree–Fock orbitals with a frozen core, in def2-TZVPP, plus MP2's change on going to def2-QZVPP. It isn't extrapolated to a complete basis. Transition metals' outer s and p shells, and the d shells of Ga to Br and In to I, are correlated in these valence bases with no counterpoise correction, which overbinds their saddles and complexes (by up to 26 kJ/mol, or 39%, in a few tests in MP2).", "thermal_terms": "Ideal gases at 1 bar, of rigid rotors with unscaled harmonic vibrations, each in one conformer. The entropy of modes under about 100 cm⁻¹ is damped by Grimme's formula. All the methods share these terms.", "rates": "Transition-state theory from the free reactants over each saddle, with Eckart's tunnelling. That is in series with their meeting, as hard spheres 5 Å across, and with the products' parting, by detailed balance with such a meeting (or for a single product, with its falling apart at kT/h). They're forward rates, in the limit of high pressure, with any complex in a steady state. An error of 10 kJ/mol changes one eightfold at 300 °C. The shared entropies' error can be tenfold too, and isn't in the spread."}, "known_errors": ["Against measurements on small molecules, ωB97M-V missed three of our five marks. Its reaction enthalpies are off by 7 kJ/mol on average (8%) in 27 cases with no transition metal, which passed, and by 20 (24%) in 14 with one, which missed. Its 16 rates of abstraction are off threefold on average, which passed. Its 12 other rates are off twentyfold, and their changes between like cases by 106%, which missed. The worst are its only two of transition metals: Ti(NMe2)4 with NH3 is ten million times too slow, for no known reason, and Fe(CO)4 with H2, which changes spin, 20,000 times too fast. Its 20 activation energies are off by 7 kJ/mol (42%), which missed. In that order CCSD(T), which lacks that Ti case, is off by 6%, 16%, elevenfold, eightfold and 21%. Four more cases have no calculated rate. Nearly all the rates are of silanes and germanes, and none is of Mo, W, Ru, Rh or Ir, nor of an exchange between centres, a silylation, an addition to an oxo or a transfer of O.", "In 47 random cases with a rate, most of them small, a separate search from other random starts gave one over ten times higher in 1 (2%), by 300,000 times, and over ten times lower in 2.", "DFT refines only the potential's lowest saddle for a stage, unless that fails. "], "molecules": {"Ti(CH3)Cl3": {"spin": "singlet", "reacting_bonds": ["Ti–Cl 2.17 Å, order 1.15"], "dipole_D": 1.74, "symmetry_number": 3}, "H2O2": {"spin": "singlet", "reacting_bonds": ["H–O 0.97 Å, order 0.98"], "dipole_D": 1.85, "symmetry_number": 2}, "Ti(CH3)(OOH)Cl2": {"spin": "singlet", "reacting_bonds": ["Ti–O 1.85 Å, order 0.91; summed over that group's 2 donor atoms, 1.27"], "dipole_D": 2.44, "symmetry_number": 1}, "HCl": {"spin": "singlet", "reacting_bonds": ["H–Cl 1.28 Å, order 0.99"], "dipole_D": 1.26, "symmetry_number": 1}}, "reaction_enthalpy_at_298_K_kJ_mol": {"ωB97M-V": -3.0, "PW6B95-D3(BJ)": 1.5, "PBE0-D3(BJ)": 3.6, "r²SCAN-D4": -8.3, "CCSD(T)": -5.1, "range": "11.9 kJ/mol, of values near zero", "signs": "differ"}, "of_which_zero_point_kJ_mol": -8.6, "reaction_entropy_at_298_K_J_mol_K": -11.7, "ωB97M-V_reaction_free_energy_at_1_bar_kJ_mol": {"100 °C": 1.6, "200 °C": 3.0, "300 °C": 4.3, "400 °C": 5.5}, "paths": [{"whole_spin": "singlet", "tries": 232, "path": "The lowest found. A lower one may exist.", "stages": [{"saddle_between": "the reactants' complex and the products' complex, by descents in DFT", "imaginary_mode_cm-1": "554i", "enthalpy_over_the_free_reactants_at_298_K_kJ_mol": {"ωB97M-V": 21.4, "PW6B95-D3(BJ)": 22.1, "PBE0-D3(BJ)": 19.0, "r²SCAN-D4": 3.5, "CCSD(T)": 20.0, "range": "18.6 kJ/mol, 108% of their mean size", "signs": "agree"}, "of_which_zero_point_kJ_mol": -5.6, "entropy_at_298_K_J_mol_K": -169.3, "parting": ["Ti–Cl 2.66 Å, order 0.49", "H–O 1.36 Å, order 0.28"], "forming": ["Ti–O 2.01 Å, order 0.59; summed over that group's 2 donor atoms, 0.91", "H–Cl 1.44 Å, order 0.65"], "charge_on_the_first_reactants_atoms_e": -0.09, "structure_Å": "Ti 0.00 0.00 0.00; C -1.97 -0.48 0.22; H -2.23 -1.38 -0.34; H -2.55 0.38 -0.14; H -2.13 -0.62 1.30; Cl 0.85 -1.30 1.57; Cl -0.69 1.05 -2.34; Cl 0.20 1.99 0.86; O 1.25 -0.58 -1.46; H 0.49 0.24 -2.25; O 0.31 -1.67 -1.43; H 0.82 -2.35 -0.96"}], "lowest_complexes_found": [{"what": "the reactants' complex", "enthalpy_over_the_free_reactants_at_298_K_kJ_mol": {"ωB97M-V": -38.8, "PW6B95-D3(BJ)": -36.8, "PBE0-D3(BJ)": -36.3, "r²SCAN-D4": -40.7, "range": "4.4 kJ/mol, 12% of their mean size", "signs": "agree"}, "entropy_at_298_K_J_mol_K": -154.3, "parting": ["Ti–Cl 2.23 Å, order 0.98", "H–O 0.98 Å, order 0.93"], "forming": ["Ti–O 2.29 Å, order 0.29; summed over that group's 2 donor atoms, 0.32", "H–Cl 2.26 Å, order 0.09"], "charge_on_the_first_reactants_atoms_e": -0.14}]}], "rates": {"°C": [100, 200, 300, 400], "log10_rate_constant_cm3_per_molecule_and_s": {"ωB97M-V": [-18.2, -17.4, -16.9, -16.5], "PW6B95-D3(BJ)": [-18.3, -17.5, -17.0, -16.6], "PBE0-D3(BJ)": [-17.9, -17.2, -16.7, -16.3], "r²SCAN-D4": [-15.7, -15.5, -15.3, -15.1], "CCSD(T)": [-18.0, -17.3, -16.8, -16.4], "range": [2.6, 2.0, 1.7, 1.5]}, "ωB97M-V_log10_chance_per_collision": [-8.8, -8.1, -7.6, -7.3], "ωB97M-V_limited_at_300_°C_by": "a saddle", "ωB97M-V_tunnelling_factor_at_the_highest_saddle": [1.2, 1.1, 1.1, 1.1]}, "run_times": ["search over shapes, conformers and spins, with the learned potential OrbMol-v2, 4 runs (2 to 10 atoms): 10 to 24 s each on 4 vCPUs (AMD EPYC, Intel Xeon).", "ωB97X-D3(BJ) relaxations and vibrations, and single points in four functionals, in PySCF, 2 runs (8 to 10 atoms): 237 to 492 s each on 8 vCPUs (AMD EPYC).", "ωB97X-D3(BJ) relaxations and vibrations, and single points in four functionals, in PySCF, 2 runs (2 to 4 atoms): 8 to 23 s each on 4 vCPUs (AMD EPYC).", "search for a reaction's path, with the learned potential OrbMol-v2, 2 runs (12 atoms): 314 to 319 s each on 16 vCPUs (AMD EPYC, Intel Xeon).", "ωB97X-D3(BJ) saddle search and vibrations, and single points in four functionals, in PySCF (12 atoms): 2,277 s on 8 vCPUs (Intel Xeon).", "ωB97X-D3(BJ) relaxation of a complex, its vibrations, and single points in four functionals, in PySCF (12 atoms): 850 s on 8 vCPUs (AMD EPYC).", "CCSD(T) in a triple-zeta basis, and MP2 in that and a quadruple-zeta one, in PySCF, 2 runs (10 to 12 atoms): 1,450 to 1,558 s each on 16 vCPUs (AMD EPYC).", "CCSD(T) in a triple-zeta basis, and MP2 in that and a quadruple-zeta one, in PySCF (8 atoms): 796 s on 8 vCPUs (AMD EPYC).", "CCSD(T) in a triple-zeta basis, and MP2 in that and a quadruple-zeta one, in PySCF, 2 runs (2 to 4 atoms): 4 to 10 s each on 4 vCPUs (AMD EPYC)."]}